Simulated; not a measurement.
{"formula": "BaAu2SnSe4", "space_group": "C222_1", "property": "infrared spectrum", "method": {"name": "r²SCAN+rVV10, from the harmonic vibrations at Γ and the Born charges, with the response to a field in r²SCAN", "program": "dft", "known_error": "In our tests of r²SCAN on 200 measured infrared and Raman lines of 41 crystals, half of the frequencies were within 1.6% and nine in ten within 7%, soft ones worst, but no intensity was compared with a measurement."}, "notes": ["By symmetry, the optical modes are 11A, seen in Raman spectra alone; and 12B1 + 11B2 + 11B3, seen in both Raman and infrared spectra.", "Only a few kinds of bond are examined in naming a mode's motion, so it may also stretch others.", "The lines are at their harmonic, transverse frequencies. Stability away from Γ wasn't calculated. Intensities are areas, averaged over directions and for a mole of the formula as it's written. A relative one has the largest as 100, and is null where symmetry forbids the line. Brackets give the direction of the field that is absorbed. Only the main shares of the kinetic energy are given.", "The values leave out spin–orbit coupling."], "caution": "The crystal's structure or ground state is in some doubt; see the notes after the results.", "values": {"infrared_active_lines": 34, "strongest_line_cm-1": 218, "its_intensity_km_per_mol": 281, "total_intensity_km_per_mol": 866, "highest_polar_longitudinal_frequency_cm-1": 236, "lines": [{"frequency_cm-1": 23, "symmetry": "B1 (∥ c)", "relative_intensity": 2, "raman_active": true, "kinetic_energy": "Au 61%, Se 29%"}, {"frequency_cm-1": 33, "symmetry": "A", "relative_intensity": null, "raman_active": true, "kinetic_energy": "Au 44%, Se 41%"}, {"frequency_cm-1": 33, "symmetry": "B3 (∥ a)", "relative_intensity": 4, "raman_active": true, "kinetic_energy": "Ba 53%, Se 32%"}, {"frequency_cm-1": 41, "symmetry": "B2 (∥ b)", "relative_intensity": 0, "raman_active": true, "kinetic_energy": "Au 90%"}, {"frequency_cm-1": 45, "symmetry": "B1 (∥ c)", "relative_intensity": 0, "raman_active": true, "kinetic_energy": "Ba 54%, Se 28%"}, {"frequency_cm-1": 46, "symmetry": "A", "relative_intensity": null, "raman_active": true, "kinetic_energy": "Au 47%, Ba 31%, Se 19%"}, {"frequency_cm-1": 49, "symmetry": "B1 (∥ c)", "relative_intensity": 6, "raman_active": true, "kinetic_energy": "Ba 51%, Au 32%"}, {"frequency_cm-1": 51, "symmetry": "B2 (∥ b)", "relative_intensity": 5, "raman_active": true, "kinetic_energy": "Au 41%, Ba 29%, Se 20%"}, {"frequency_cm-1": 51, "symmetry": "B3 (∥ a)", "relative_intensity": 0, "raman_active": true, "kinetic_energy": "Au 86%"}, {"frequency_cm-1": 56, "symmetry": "A", "relative_intensity": null, "raman_active": true, "kinetic_energy": "Au 50%, Ba 37%"}, {"frequency_cm-1": 58, "symmetry": "B1 (∥ c)", "relative_intensity": 0, "raman_active": true, "kinetic_energy": "Se 34%, Sn 26%, Ba 21%"}, {"frequency_cm-1": 61, "symmetry": "B2 (∥ b)", "relative_intensity": 2, "raman_active": true, "kinetic_energy": "Se 42%, Sn 41%"}, {"frequency_cm-1": 62, "symmetry": "B1 (∥ c)", "relative_intensity": 0, "raman_active": true, "kinetic_energy": "Au 74%"}, {"frequency_cm-1": 66, "symmetry": "B2 (∥ b)", "relative_intensity": 0, "raman_active": true, "kinetic_energy": "Au 78%, Se 19%"}, {"frequency_cm-1": 71, "symmetry": "B3 (∥ a)", "relative_intensity": 0, "raman_active": true, "kinetic_energy": "Au 97%"}, {"frequency_cm-1": 71, "symmetry": "A", "relative_intensity": null, "raman_active": true, "kinetic_energy": "Au 98%"}, {"frequency_cm-1": 73, "symmetry": "B1 (∥ c)", "relative_intensity": 0, "raman_active": true, "kinetic_energy": "Se 42%, Sn 34%, Au 17%"}, {"frequency_cm-1": 78, "symmetry": "B2 (∥ b)", "relative_intensity": 2, "raman_active": true, "kinetic_energy": "Sn 39%, Se 36%, Ba 17%"}, {"frequency_cm-1": 79, "symmetry": "B3 (∥ a)", "relative_intensity": 9, "raman_active": true, "kinetic_energy": "Ba 78%, Se 18%"}, {"frequency_cm-1": 97, "symmetry": "A", "relative_intensity": null, "raman_active": true, "kinetic_energy": "Sn 44%, Se 38%, Au 18%"}, {"frequency_cm-1": 98, "symmetry": "B3 (∥ a)", "relative_intensity": 4, "raman_active": true, "kinetic_energy": "Se 42%, Sn 36%, Au 17%"}, {"frequency_cm-1": 101, "symmetry": "A", "relative_intensity": null, "raman_active": true, "kinetic_energy": "Se 89%"}, {"frequency_cm-1": 104, "symmetry": "B2 (∥ b)", "relative_intensity": 5, "raman_active": true, "kinetic_energy": "Se 90%"}, {"frequency_cm-1": 106, "symmetry": "B3 (∥ a)", "relative_intensity": 5, "raman_active": true, "kinetic_energy": "Se 77%, Ba 16%"}, {"frequency_cm-1": 111, "symmetry": "B1 (∥ c)", "relative_intensity": 12, "raman_active": true, "kinetic_energy": "Se 64%, Ba 32%"}, {"frequency_cm-1": 115, "symmetry": "B3 (∥ a)", "relative_intensity": 4, "raman_active": true, "kinetic_energy": "Se 73%, Ba 25%"}, {"frequency_cm-1": 122, "symmetry": "A", "relative_intensity": null, "raman_active": true, "kinetic_energy": "Se 76%, Ba 23%"}, {"frequency_cm-1": 125, "symmetry": "B1 (∥ c)", "relative_intensity": 31, "raman_active": true, "kinetic_energy": "Se 78%, Ba 16%"}, {"frequency_cm-1": 128, "symmetry": "B2 (∥ b)", "relative_intensity": 35, "raman_active": true, "kinetic_energy": "Se 78%, Ba 17%"}, {"frequency_cm-1": 173, "symmetry": "A", "relative_intensity": null, "raman_active": true, "kinetic_energy": "Se 100%", "motion": "stretches Sn–Se"}, {"frequency_cm-1": 175, "symmetry": "B3 (∥ a)", "relative_intensity": 1, "raman_active": true, "kinetic_energy": "Se 99%", "motion": "stretches Sn–Se"}, {"frequency_cm-1": 184, "symmetry": "B1 (∥ c)", "relative_intensity": 1, "raman_active": true, "kinetic_energy": "Se 98%", "motion": "stretches Au–Se"}, {"frequency_cm-1": 185, "symmetry": "B3 (∥ a)", "relative_intensity": 0, "raman_active": true, "kinetic_energy": "Se 100%", "motion": "stretches Au–Se"}, {"frequency_cm-1": 190, "symmetry": "B2 (∥ b)", "relative_intensity": 6, "raman_active": true, "kinetic_energy": "Se 95%", "motion": "stretches Au–Se"}, {"frequency_cm-1": 191, "symmetry": "A", "relative_intensity": null, "raman_active": true, "kinetic_energy": "Se 94%", "motion": "stretches Au–Se"}, {"frequency_cm-1": 217, "symmetry": "B1 (∥ c)", "relative_intensity": 21, "raman_active": true, "kinetic_energy": "Se 54%, Sn 26%, Au 21%", "motion": "stretches Au–Se and Sn–Se"}, {"frequency_cm-1": 218, "symmetry": "B3 (∥ a)", "relative_intensity": 100, "raman_active": true, "kinetic_energy": "Se 58%, Sn 25%, Au 17%", "motion": "stretches Sn–Se and Au–Se"}, {"frequency_cm-1": 222, "symmetry": "A", "relative_intensity": null, "raman_active": true, "kinetic_energy": "Se 63%, Sn 33%", "motion": "stretches Sn–Se"}, {"frequency_cm-1": 222, "symmetry": "B2 (∥ b)", "relative_intensity": 30, "raman_active": true, "kinetic_energy": "Se 57%, Sn 40%", "motion": "stretches Sn–Se"}, {"frequency_cm-1": 222, "symmetry": "B1 (∥ c)", "relative_intensity": 2, "raman_active": true, "kinetic_energy": "Se 61%, Sn 20%, Au 19%", "motion": "stretches Au–Se and Sn–Se"}, {"frequency_cm-1": 224, "symmetry": "B3 (∥ a)", "relative_intensity": 3, "raman_active": true, "kinetic_energy": "Se 60%, Au 22%, Sn 18%", "motion": "stretches Au–Se and Sn–Se"}, {"frequency_cm-1": 228, "symmetry": "B1 (∥ c)", "relative_intensity": 14, "raman_active": true, "kinetic_energy": "Se 55%, Sn 43%", "motion": "stretches Sn–Se"}, {"frequency_cm-1": 229, "symmetry": "B2 (∥ b)", "relative_intensity": 0, "raman_active": true, "kinetic_energy": "Se 66%, Au 30%", "motion": "stretches Au–Se"}, {"frequency_cm-1": 230, "symmetry": "A", "relative_intensity": null, "raman_active": true, "kinetic_energy": "Se 66%, Au 29%", "motion": "stretches Au–Se"}, {"frequency_cm-1": 234, "symmetry": "B2 (∥ b)", "relative_intensity": 3, "raman_active": true, "kinetic_energy": "Se 55%, Sn 43%", "motion": "stretches Sn–Se"}]}, "structure": {"cell": {"a": 6.977, "b": 11.392, "c": 11.334}, "sites": [["Ba", "4b", 0, 0.2214, 0.25], ["Au", "8c", 0.012, 0.0907, 0.5936], ["Sn", "4a", 0.4893, 0, 0], ["Se", "8c", 0.2081, 0.3185, 0.9999], ["Se", "8c", 0.2221, 0.4871, 0.3144]], "relaxed_in": "r²SCAN+rVV10", "starting_structure": "a guess, made by putting other elements into another crystal's structure, and relaxing or resizing it with learned potentials"}, "ground_state": {"method": "r²SCAN+rVV10", "program": "dft", "energy_above_hull_meV_per_atom": 0, "magnetic_order": "none"}, "notes_on_the_results": {"notes": ["The Born charges, as means over directions and each element's atoms, are 2.90 for Ba, 0.33 for Au, 3.03 for Sn and −1.65 for Se. A line's dipole needn't follow from the mean Born charges, since their principal values run from 2.23 to 3.28 for Ba, from −0.20 to 1.14 for Au, from 2.18 to 3.89 for Sn and from −2.24 to −1.03 for Se.", "The remaining notes are on the crystal's structure and ground state.", "Learned potentials relaxed some other structures of this formula and put them higher, and DFT didn't calculate them, so one may still be lower.", "At its size, the gap in r²SCAN+rVV10 is typically 20 to 40% too narrow, by our tests, and can be under half the real one."]}, "run_times": {"this_property": ["r²SCAN+rVV10 finite-difference Γ-point phonons with their ground state (16 atoms, 48 k-points): 6.8 min on 16 vCPUs (Intel Xeon).", "r²SCAN DFPT permittivity and Born charges with their ground state (16 atoms, 48 k-points, further k-points of its own for the field's response): 3.2 min on 16 vCPUs (Intel Xeon).", "Together these used 2.7 vCPU-hours."]}}